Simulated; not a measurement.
{"reaction": "SnCl2 + HI → SnClI + HCl", "what": "Protolysis in the gas: the I of HI takes the place of Cl on Sn, and that leaves with its H.", "about": "One reaction of two uncharged molecules in the gas. The first is a precursor for atomic layer or chemical vapour deposition, a fragment of one or the product of its earlier exchanges, and the other a co-reactant, etchant, by-product or radical that it may meet. Such reactions run where doses overlap, and are only analogues of those on a surface. The reaction was listed by rule, so the same pair may react faster in another way, and its molecules may never have been made. Each is taken as a monomer, though some, such as BH3 and many of Al's, dimerise. Formulas show which atoms are joined, and no multiple bonds.", "method": {"program": "PySCF 2.15.1, in Gaussian basis sets with density fitting. Elements beyond Kr have scalar-relativistic core potentials, and lighter ones no relativity.", "search": "The learned potential OrbMol-v2 searched each molecule's shapes, conformers and spins. It sought the path from random guesses with the bonds half made, and by drawing the free molecules together, and followed each saddle down on both sides. Isomers of one complex are taken to interconvert freely.", "structures": "The lowest few forms of each molecule and the lowest path's saddles were relaxed in ωB97X-D3(BJ), in def2-TZVP with def2-SVP on C and H. So were that path's intermediates, and the reactants' complex and the deepest one where the potential binds them by over 34 kJ/mol, in one whole spin. That functional also gave the harmonic vibrations (by finite differences), the dipoles, the Mayer bond orders and the Hirshfeld charges, whose free atoms are spherical, spin-restricted Hartree–Fock ones.", "energies": "Single points on those structures in def2-TZVPD, with no counterpoise correction. ωB97M-V is the main method, and each molecule has the spin that is lowest in it. Open shells are unrestricted, and so is a singlet saddle, pair's complex or molecule with a partly filled d shell, where ωB97X-D3(BJ) finds that lower. Those states were tested for stability only in that functional, from which the others start. The d⁰ molecules of Cr, Ru and Os were tested too, unless a doubt says otherwise, but are taken as open shells only where all four functionals prefer that by 8 kJ/mol or more, since exact exchange favours it. Other singlet molecules are restricted and untested. r²SCAN has no exact exchange, and usually puts barriers too low. Spin–orbit coupling is left out, but for the levels of free O, OH and halogen atoms, which are from separate first-order PBE0 runs in our DFT code.", "CCSD(T)": "On restricted Hartree–Fock orbitals with a frozen core, in def2-TZVPP, plus MP2's change on going to def2-QZVPP. It isn't extrapolated to a complete basis. Transition metals' outer s and p shells, and the d shells of Ga to Br and In to I, are correlated in these valence bases with no counterpoise correction, which overbinds their saddles and complexes (by up to 26 kJ/mol, or 39%, in a few tests in MP2).", "thermal_terms": "Ideal gases at 1 bar, of rigid rotors with unscaled harmonic vibrations, each in one conformer. The entropy of modes under about 100 cm⁻¹ is damped by Grimme's formula. All the methods share these terms.", "rates": "Transition-state theory from the free reactants over each saddle, with Eckart's tunnelling. That is in series with their meeting, as hard spheres 5 Å across, and with the products' parting, by detailed balance with such a meeting (or for a single product, with its falling apart at kT/h). They're forward rates, in the limit of high pressure, with any complex in a steady state. An error of 10 kJ/mol changes one eightfold at 300 °C. The shared entropies' error can be tenfold too, and isn't in the spread."}, "known_errors": ["Against measurements on small molecules, ωB97M-V missed three of our five marks. Its reaction enthalpies are off by 7 kJ/mol on average (8%) in 27 cases with no transition metal, which passed, and by 20 (24%) in 14 with one, which missed. Its 16 rates of abstraction are off threefold on average, which passed. Its 12 other rates are off twentyfold, and their changes between like cases by 106%, which missed. The worst are its only two of transition metals: Ti(NMe2)4 with NH3 is ten million times too slow, for no known reason, and Fe(CO)4 with H2, which changes spin, 20,000 times too fast. Its 20 activation energies are off by 7 kJ/mol (42%), which missed. In that order CCSD(T), which lacks that Ti case, is off by 6%, 16%, elevenfold, eightfold and 21%. Four more cases have no calculated rate. Nearly all the rates are of silanes and germanes, and none is of Mo, W, Ru, Rh or Ir, nor of an exchange between centres, a silylation, an addition to an oxo or a transfer of O.", "In 47 random cases with a rate, most of them small, a separate search from other random starts gave one over ten times higher in 1 (2%), by 300,000 times, and over ten times lower in 2.", "DFT refines only the potential's lowest saddle for a stage, unless that fails. "], "molecules": {"SnCl2": {"spin": "singlet", "reacting_bonds": ["Sn–Cl 2.35 Å, order 1.01"], "charges_e": ["Sn +0.49"], "dipole_D": 3.31, "symmetry_number": 2}, "HI": {"spin": "singlet", "reacting_bonds": ["H–I 1.61 Å, order 0.99"], "dipole_D": 0.51, "symmetry_number": 1}, "SnClI": {"spin": "singlet", "reacting_bonds": ["Sn–I 2.67 Å, order 1.12"], "charges_e": ["Sn +0.42"], "dipole_D": 2.89, "symmetry_number": 1}, "HCl": {"spin": "singlet", "reacting_bonds": ["H–Cl 1.28 Å, order 0.99"], "dipole_D": 1.26, "symmetry_number": 1}}, "reaction_enthalpy_at_298_K_kJ_mol": {"ωB97M-V": -10.1, "PW6B95-D3(BJ)": -15.7, "PBE0-D3(BJ)": -17.3, "r²SCAN-D4": -13.3, "CCSD(T)": -15.5, "range": "7.2 kJ/mol, 50% of their mean size", "signs": "agree"}, "of_which_zero_point_kJ_mol": 2.5, "reaction_entropy_at_298_K_J_mol_K": 3.9, "ωB97M-V_reaction_free_energy_at_1_bar_kJ_mol": {"100 °C": -11.5, "200 °C": -11.8, "300 °C": -12.0, "400 °C": -12.2}, "paths": [{"whole_spin": "singlet", "tries": 192, "path": "The lowest found. A lower one may exist.", "stages": [{"saddle_between": "the reactants' complex and the products' complex, by descents in DFT", "imaginary_mode_cm-1": "411i", "enthalpy_over_the_free_reactants_at_298_K_kJ_mol": {"ωB97M-V": -4.7, "PW6B95-D3(BJ)": -16.0, "PBE0-D3(BJ)": -27.5, "r²SCAN-D4": -30.1, "CCSD(T)": -11.1, "range": "25.4 kJ/mol, 142% of their mean size", "signs": "agree"}, "of_which_zero_point_kJ_mol": -1.7, "entropy_at_298_K_J_mol_K": -138.8, "parting": ["Sn–Cl 2.54 Å, order 0.65", "H–I 1.77 Å, order 0.63"], "forming": ["Sn–I 2.96 Å, order 0.55", "H–Cl 1.72 Å, order 0.30"], "charge_on_the_first_reactants_atoms_e": -0.06, "structure_Å": "Sn 0.00 0.00 0.00; Cl 2.27 -0.20 0.59; Cl -0.25 -2.44 -0.64; I 0.55 -0.05 -2.91; H 0.18 -1.55 -2.06"}]}], "rates": {"°C": [100, 200, 300, 400], "log10_rate_constant_cm3_per_molecule_and_s": {"ωB97M-V": [-13.0, -13.0, -13.0, -12.9], "PW6B95-D3(BJ)": [-11.5, -11.8, -12.0, -12.1], "PBE0-D3(BJ)": [-10.0, -10.6, -10.9, -11.2], "r²SCAN-D4": [-9.8, -10.3, -10.7, -11.0], "CCSD(T)": [-12.2, -12.3, -12.4, -12.4], "range": [3.2, 2.7, 2.3, 1.9]}, "ωB97M-V_log10_chance_per_collision": [-3.4, -3.5, -3.5, -3.5], "ωB97M-V_limited_at_300_°C_by": "a saddle", "ωB97M-V_tunnelling_factor_at_the_highest_saddle": [1.0, 1.0, 1.0, 1.0]}, "doubts": ["Some of these results are doubtful; see the notes after them."], "notes_on_the_results": {"doubts": ["Its highest saddle lies below the free reactants in electronic energy, where transition-state theory overstates the rate. No barrier was sought on the way into the complex before it."]}, "run_times": ["search over shapes, conformers and spins, with the learned potential OrbMol-v2, 4 runs (2 to 3 atoms): 7 to 12 s each on 4 vCPUs (AMD EPYC, Intel Xeon).", "ωB97X-D3(BJ) relaxations and vibrations, and single points in four functionals, in PySCF, 4 runs (2 to 3 atoms): 8 to 85 s each on 4 vCPUs (AMD EPYC).", "search for a reaction's path, with the learned potential OrbMol-v2, 2 runs (5 atoms): 113 to 181 s each on 16 vCPUs (AMD EPYC).", "ωB97X-D3(BJ) saddle search and vibrations, and single points in four functionals, in PySCF (5 atoms): 580 s on 8 vCPUs (AMD EPYC).", "CCSD(T) in a triple-zeta basis, and MP2 in that and a quadruple-zeta one, in PySCF (5 atoms): 315 s on 8 vCPUs (AMD EPYC).", "CCSD(T) in a triple-zeta basis, and MP2 in that and a quadruple-zeta one, in PySCF, 4 runs (2 to 3 atoms): 4 to 247 s each on 4 vCPUs (AMD EPYC)."]}